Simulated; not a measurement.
{"film": "amorphous In–Ga–Zn oxide (In:Ga:Zn = 1:3:6)", "defect": "one F in place of an O", "series": "F atoms in place of O in amorphous In–Ga–Zn oxide (In:Ga:Zn = 1:3:6), from site to site", "method": "Plane-wave PAW DFT in our DFT code, at the one k-point (¼, ¼, ¼) and at the film's own fixed lattice. r²SCAN found the structures, with the middle of a smooth cutoff at 330 eV in the searches and then at 540 eV. HSE06, DD-PBE0 and HISS are single points at those structures, at 510 eV. DD-PBE0 has 1/ε∞ = 0.288 of exact exchange, by the film's calculated ε∞, and HISS is a double range-separated hybrid. An even number of electrons was relaxed without spin, and then tested for a lower magnetic state in r²SCAN, but not in the hybrids. \"HSE06, relaxed\" is no single point, but has each structure converged again in HSE06. At each charge DFT relaxed starting structures about the site. Where a first round of those gave a form of the wanted sort, with an even number of electrons, a learned potential proposed more. The lowest form of that sort was taken, which needn't be the lowest in the cell. Where hops were searched, it then settled, step by step, into any lower minimum that it reaches with its charge kept, either over less than 0.2 eV or, if that minimum is no hop away, by a way no higher than its lowest hop. The film wasn't annealed about it. At +1 it's the ion F⁻ at the chosen O's site, or within 2.5 Å of it. At −1, r²SCAN searched for a form that traps two further electrons on metals, of which one lies within 4.2 Å of that site or of the ion. Where there is none, or the level (+1/−1) lies over the conduction edge, it's a shallow donor as far as this search shows, and any such trap is at most metastable. Its starts had the ion at or beside its site, so that form and level are for an ion that has had no time to diffuse away. Parting into a neutral vacancy and a distant ion is often lower, and is estimated apart, where both were calculated. That adds the vacancy's formation energy to that of the added ion that is its cell's lowest in r²SCAN, with no interaction or barrier. Charge 0 wasn't searched, since all three traps of one electron that we tested gave it to the band in a larger cell. A hop moves the defect by over 1.5 Å, or changes which anions are bonded to each other. It keeps its charge all the way, and in r²SCAN has a barrier back of at least 0.15 eV. Ways on which the charge leaves for a band weren't aimed at, and don't count. A move of under 2.5 Å counts only if the ion both loses a metal and gains one. Changing places with an O was hardly searched. A hop may only cross the void that it's in, and leaving that can take several times as much, so the lowest doesn't show how mobile it is. Its hops were aimed at places between the film's atoms. Most leave its own site vacant, though an O may move in. Those by way of a second vacancy, which may be far lower, weren't searched. A hop's barrier is r²SCAN's highest saddle over the start, with no zero-point energy or correction for images. Where it has several, those within 0.1 eV of that one were tested too, and some lower ones, as where its prefactor is large. Its rate adds the waiting time over any of them that lengthens the wait by a quarter or more in some method. An untested one may still be the slowest. A rate is along that one way, and counts no time in any minimum but the start. A hop's end may fall further. A single hop may be undone, so these aren't the activation energies of diffusion. Climbing-image nudged elastic bands (NEBs) ran towards the likeliest neighbouring minima. A saddle was sought at each hump, and any that converged was relaxed down both sides, until saddles, or NEBs with no hump, joined the two ends, or a few rounds had run. The lowest hops found are given, with each sort of end in turn. Rates are from harmonic transition-state theory with quantum modes and no thermal expansion, times Skodje and Truhlar's tunnelling factor for a parabolic barrier. A prefactor is one saddle's rate divided by exp(−barrier/kT), so it includes the zero-point energy, which the barrier leaves out. Every method's rate has r²SCAN's prefactor, in which any other mode within 15 cm⁻¹ of zero counts as 15. The modes are the whole cell's, at the lower cutoff. Structures and charges are r²SCAN's. A way that was still unjoined after a few rounds of NEBs was dropped, unless those put it under every joined hop, in which case more were run. In, Ga and Zn count as bonded to O, F or N within 2.65, 2.35 and 2.5 Å, and to Cl within 0.35 more. Two anions are bonded within 2.1 Å, or 2.3 with Cl. A metal's count of O leaves out an added O₂. Its bond to O is broken or made if it passes that length by 0.15 Å on both sides.", "film's_making": "The film is modelled by 8 cubic, periodic and stoichiometric cells of 154 atoms, with no surface and no hydrogen of their own. A learned potential cooled each from a melt, at 10 K/ps from 1,900 to 700 K, at no pressure. r²SCAN relaxed the cells to zero pressure, though a cube keeps a shear stress of about 1 GPa, and aged them: it put a vacancy (neutral, and +2) or a proton at each O, or a hydride beside each metal atom, relaxed, undid that and relaxed again, and kept any form that was over 0.04 eV lower with no O–O or metal–metal bond. A wider search can still find lower ones. A sputtered or ALD film isn't made so, and its structure may differ.", "known_errors": "At 14 sites of seven such defects in two compositions, r²SCAN's search was repeated with about twice the starts and paths. Two, of F and Cl in an O's place, found lower starts and hadn't ended. Of the others' 14 lowest barriers, eight stayed within 0.05 eV, and six fell, by 3 to 23%, so a lower hop is often missed. Converged again in cells four times as large, in r²SCAN at the lower cutoff, 13 barriers moved by 0.06 eV (root mean square; 4% of their mean), and one of them by about 20%. Another, which moves 26 atoms, didn't converge there. At the same structures, 94 r²SCAN barriers, none of them O₂'s, differed in VASP by 0.05 eV (root mean square; 4% of their mean), and the oxide ion's by 9%. Against the RPA at the same structures, 131 barriers of F, Cl, N₂ and the oxide ion differed by 8% in r²SCAN, 4% in HSE06, 5% in DD-PBE0 and 14% in HISS (root mean squares, over their mean of 1.3 eV). These defects' prefactors weren't tested, and nor was the harmonic approximation.", "lab_check": "We know of no measured barrier or rate that is surely this defect's, so these values are unchecked.", "cell": {"atoms": "In7 Ga21 Zn42 O84", "side_Å": 12.53, "film's_density_g/cm³": 5.44}, "site": "cell 1, site 139 (InGaZn), an O that was chosen at random, apart from its cell's others", "charges": [{"charge": "+1", "start": {"it_is": "a fluoride ion", "its_anions": [{"atom": "F", "its_metals_(and_how_many_O_each_has)": "Ga at 1.89 Å (3 O), In at 2.27 Å (4 O)", "Bader_charge_e": -0.78}]}, "search": "18 relaxations at neighbouring places, 16 NEBs and 21 saddles, some of which may be the same", "hops": [{"hop": "F moves to another place", "its_move_Å": 3.6, "its_metals": {"kept": "In", "lost": "Ga", "gained": "GaZn"}, "from_its_site_at_the_start_and_the_end_Å": [0.4, 3.4], "an_O_ends_within_1_Å_of_where_it_was": false, "saddles_on_the_way": 3, "film's_change": {"furthest_move": "F by 3.60 Å", "move_over_0.5_Å": "1 F, 8 O, 3 Zn, 1 In and 2 Ga", "bonds_broken": "3 In–O and 5 Zn–O", "bonds_made": "3 In–O, 1 Ga–O and 6 Zn–O"}, "saddle": {"its_unstable_mode_moves_most": "F", "its_anions": [{"atom": "F", "its_metals_(and_how_many_O_each_has)": "Zn at 1.93 Å (2 O), In at 2.13 Å (3 O)", "Bader_charge_e": -0.8}], "atoms_within_3.5_Å_of_the_moving_F_xyz": "F 0.00 0.00 0.00; Zn 1.40 -1.11 -0.73; In -0.38 1.85 1.00; O -1.83 1.88 -0.31; Zn -2.72 0.17 -0.28; O -2.02 -1.84 0.19; O 0.87 1.06 2.38; O 0.49 -2.01 -2.08; Ga -1.12 -2.03 1.81; O 2.78 -1.03 0.47; Zn -1.46 -2.03 -1.77; O -2.26 -0.12 -2.19; Zn 2.38 -0.40 2.24; O 0.21 -3.17 1.38", "imaginary_wavenumber_cm⁻¹": 53}, "end": {"it_is": "a fluoride ion", "its_anions": [{"atom": "F", "its_metals_(and_how_many_O_each_has)": "Zn at 2.08 Å (3 O), In at 2.20 Å (3 O), Ga at 2.24 Å (4 O)", "Bader_charge_e": -0.81}]}, "end_over_the_start_eV": {"r²SCAN": 0.99, "HSE06": 1.12, "DD-PBE0": 1.14, "HISS": 1.26, "HSE06, relaxed": 1.12}, "barrier_eV": {"r²SCAN": 1.27, "HSE06": 1.37, "DD-PBE0": 1.39, "HISS": 1.52, "HSE06, relaxed": 1.38}, "barrier's_range_across_methods": {"eV": 0.25, "percent_of_their_mean": 18}, "zero-point_change_eV": -0.02, "rates": {"100 °C": {"prefactor_THz": 2.3, "log10_of_the_rate_per_second": {"r²SCAN": -4.8, "HSE06": -6.2, "DD-PBE0": -6.5, "HISS": -8.2, "HSE06, relaxed": -6.3}, "range_in_decades": 3.3}, "250 °C": {"prefactor_THz": 2.1, "log10_of_the_rate_per_second": {"r²SCAN": 0.1, "HSE06": -0.9, "DD-PBE0": -1.1, "HISS": -2.3, "HSE06, relaxed": -1.0}, "range_in_decades": 2.4}, "400 °C": {"prefactor_THz": 2.0, "log10_of_the_rate_per_second": {"r²SCAN": 2.8, "HSE06": 2.0, "DD-PBE0": 1.9, "HISS": 0.9, "HSE06, relaxed": 2.0}, "range_in_decades": 1.8}}, "notes": ["Much of the cell rearranges on the way, so its barrier and prefactor may depend strongly on the cell's size."]}], "barriers_of_the_other_hops_that_were_found,_in_r²SCAN_at_the_lower_cutoff_eV": [1.55, 1.73, 2.43]}], "note_on_the_runs": "A run of rough relaxations has up to four, with the time of all and the steps of the longest.", "run_times": ["rough r²SCAN relaxations of a search, in our DFT code, 5 runs (154 atoms): 584 to 2,111 s each on 4 vCPUs (AMD EPYC, Intel Xeon).", "rough r²SCAN bands, with their saddles and descents, in our DFT code, 16 runs (154 atoms): 212 to 8,265 s each on 4 vCPUs (AMD EPYC, Intel Xeon).", "r²SCAN saddle search and single point, in our DFT code (154 atoms): 234 s on 8 vCPUs (AMD EPYC).", "single points in HSE06, DD-PBE0, HISS, with the search for lower states, in our DFT code, 2 runs (154 atoms): 38 to 53 s each on one H100.", "HSE06 saddle search and single point, in our DFT code (154 atoms): 32 s on one H100.", "r²SCAN relaxation and single point, in our DFT code (154 atoms): 219 s on 8 vCPUs (AMD EPYC).", "HSE06 relaxation and single point, in our DFT code (154 atoms): 25 s on one H100.", "the whole cell's rough r²SCAN force constants, by finite differences, in our DFT code, 2 runs (154 atoms): 193 to 198 s each on one H100."]}